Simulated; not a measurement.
{"series": "Substitutional Ga at the basal ⟨a⟩ edge dislocation in hcp elements", "what_changes": "the host", "about": "These values are gathered from the members' own records, and the series may have further members that aren't given here. A pair of members is compared in the methods that have both. The methods disagree on it if two put it in opposite orders, each by more than any stated margin, and it's otherwise too close to tell if one is within that margin. Signs are counted likewise. A percentage is null where the mean size is within the margin. Agreement between methods doesn't show that they're right.", "quantities": [{"quantity": "the binding energy at the best place found, in eV (positive for attraction)", "methods_and_checks": ["Plane-wave PAW DFT, on periodic arrays of dislocations 1 to 4 nm apart. PBEsol relaxed the structures, or RPBE those of Fe, Co and Ni, and the other methods are single points. This kind of calculation narrowly missed its check against measurements. r²SCAN gave 9 of 13 bindings within a factor of 1.5 (median error 18%), while H in Al, N in Fe, O in Ta and Ag in Al were 36 to 70% too weak. Differences between like cases had 13 of 16 signs right, but a median error of 53%, where 50% was allowed. That covers only the hosts Al, Fe, Ni, Cu, Ag, Ta and W."], "members": [{"member": "Co", "note": "Its record lists doubts.", "RPBE": 0.2, "r²SCAN": 0.01}, {"member": "Ru"}]}]}